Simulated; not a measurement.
{"series": "Fe clusters on Cu(111)", "what_changes": "the number of atoms", "about": "These values are gathered from the members' own records, and the series may have further members that aren't given here. A pair of members is compared in the methods that have both. The methods disagree on it if two put it in opposite orders, each by more than any stated margin, and it's otherwise too close to tell if one is within that margin. Signs are counted likewise. A percentage is null where the mean size is within the margin. Agreement between methods doesn't show that they're right.", "quantities": [{"quantity": "binding of the last atom, against a lone adatom, in eV", "methods_and_checks": ["Slab DFT in our DFT code, on the lowest flat and heaped clusters that a search with learned potentials and DFT found. Each semilocal method relaxed those, and any hybrid's or VASP's values are single points. A positive binding is a gain. One that breaks or much stretches a bond of the slab counts as reacted, and is used only where no other was found, or where most clusters react. A cluster is heaped if an atom sits on top of others, or stands over 1.2 Å above one and clearly further from the slab, so an upright one counts. Any other is called flat, and can be tilted, puckered or even three-dimensional. Either may be a saddle. This method missed our own marks against measurements. In r²SCAN+rVV10, dimers' binding on metals had a median error of 47% (0.09 eV; always guessing the measured median gives 34%), too strong in 6 of 14, with the right sign in 10 of 11 changes over 0.1 eV. Lone atoms' binding, nearly all on metals, had a median error of 26% (0.53 eV; always guessing the measured median gives 15%), too strong in 21 of 26, with the right sign in 48 of 62 changes over 0.1 eV. Whether the flat cluster of six is the lower gave the observed wetting in 50 of 59 pairs, and wrongly said 'wets' in 9 and 'does not wet' in 0, while guessing that metals alone are wetted gets 50. No nitride, silica or passivated face was among these. The search can miss a form's lowest cluster, and the slab, its mesh or a sheet's cell can be too small. A search of twice the effort from another seed, on 25 random pairs whose surface mostly stays intact, ended over 0.1 eV lower for 8 of 129 structures and as much higher for 1 (by at most 1.2 eV, or 11% of that one's binding against free atoms). It found 6 forms that the first hadn't, and missed 3. With a denser mesh (and a metal one layer thicker) or a wider sheet, the binding per atom of 12 clusters of four against free atoms moved by at most 0.09 eV (2%). Heaped less flat moved by at most 0.11 eV (10% of its mean size), but for one case whose new search missed the lowest heap, by 2.0 eV."], "members": [{"member": "2 atoms", "r²SCAN+rVV10": 0.34, "RPBE": 0.62}, {"member": "3 atoms", "r²SCAN+rVV10": 1.16, "RPBE": 1.23}, {"member": "4 atoms", "r²SCAN+rVV10": 0.91, "RPBE": 1.03}, {"member": "5 atoms", "r²SCAN+rVV10": 0.83, "RPBE": 1.11}, {"member": "6 atoms", "r²SCAN+rVV10": 0.95, "RPBE": 0.98}], "agreement": {"margin": 0.05, "RPBE against r²SCAN+rVV10": {"on_each_member's_sign": {"agree": 5, "disagree": 0}, "on_each_pair's_order": {"agree": 7, "disagree": 2, "too_close_to_tell": 1}, "mean_difference": 0.156, "mean_absolute_difference_as_percent_of_the_mean_size": 18.6, "mean_absolute_difference_in_changes_between_members_as_percent_of_their_mean_size": 40.3}}}, {"quantity": "energy per atom over the bulk metal, in eV", "methods_and_checks": ["Slab DFT in our DFT code, on the lowest flat and heaped clusters that a search with learned potentials and DFT found. Each semilocal method relaxed those, and any hybrid's or VASP's values are single points. A positive binding is a gain. One that breaks or much stretches a bond of the slab counts as reacted, and is used only where no other was found, or where most clusters react. A cluster is heaped if an atom sits on top of others, or stands over 1.2 Å above one and clearly further from the slab, so an upright one counts. Any other is called flat, and can be tilted, puckered or even three-dimensional. Either may be a saddle. This method missed our own marks against measurements. In r²SCAN+rVV10, dimers' binding on metals had a median error of 47% (0.09 eV; always guessing the measured median gives 34%), too strong in 6 of 14, with the right sign in 10 of 11 changes over 0.1 eV. Lone atoms' binding, nearly all on metals, had a median error of 26% (0.53 eV; always guessing the measured median gives 15%), too strong in 21 of 26, with the right sign in 48 of 62 changes over 0.1 eV. Whether the flat cluster of six is the lower gave the observed wetting in 50 of 59 pairs, and wrongly said 'wets' in 9 and 'does not wet' in 0, while guessing that metals alone are wetted gets 50. No nitride, silica or passivated face was among these. The search can miss a form's lowest cluster, and the slab, its mesh or a sheet's cell can be too small. A search of twice the effort from another seed, on 25 random pairs whose surface mostly stays intact, ended over 0.1 eV lower for 8 of 129 structures and as much higher for 1 (by at most 1.2 eV, or 11% of that one's binding against free atoms). It found 6 forms that the first hadn't, and missed 3. With a denser mesh (and a metal one layer thicker) or a wider sheet, the binding per atom of 12 clusters of four against free atoms moved by at most 0.09 eV (2%). Heaped less flat moved by at most 0.11 eV (10% of its mean size), but for one case whose new search missed the lowest heap, by 2.0 eV."], "members": [{"member": "2 atoms", "r²SCAN+rVV10": 1.7, "RPBE": 1.6}, {"member": "3 atoms", "r²SCAN+rVV10": 1.37, "RPBE": 1.29}, {"member": "4 atoms", "r²SCAN+rVV10": 1.26, "RPBE": 1.19}, {"member": "5 atoms", "r²SCAN+rVV10": 1.22, "RPBE": 1.11}, {"member": "6 atoms", "r²SCAN+rVV10": 1.17, "RPBE": 1.08}], "agreement": {"margin": 0.04, "RPBE against r²SCAN+rVV10": {"on_each_member's_sign": {"agree": 5, "disagree": 0}, "on_each_pair's_order": {"agree": 8, "disagree": 0, "too_close_to_tell": 2}, "mean_difference": -0.09, "mean_absolute_difference_as_percent_of_the_mean_size": 6.7, "mean_absolute_difference_in_changes_between_members_as_percent_of_their_mean_size": 8.3}}}, {"quantity": "heaped less flat, for the whole cluster (positive if flat is lower), in eV", "methods_and_checks": ["Slab DFT in our DFT code, on the lowest flat and heaped clusters that a search with learned potentials and DFT found. Each semilocal method relaxed those, and any hybrid's or VASP's values are single points. A positive binding is a gain. One that breaks or much stretches a bond of the slab counts as reacted, and is used only where no other was found, or where most clusters react. A cluster is heaped if an atom sits on top of others, or stands over 1.2 Å above one and clearly further from the slab, so an upright one counts. Any other is called flat, and can be tilted, puckered or even three-dimensional. Either may be a saddle. This method missed our own marks against measurements. In r²SCAN+rVV10, dimers' binding on metals had a median error of 47% (0.09 eV; always guessing the measured median gives 34%), too strong in 6 of 14, with the right sign in 10 of 11 changes over 0.1 eV. Lone atoms' binding, nearly all on metals, had a median error of 26% (0.53 eV; always guessing the measured median gives 15%), too strong in 21 of 26, with the right sign in 48 of 62 changes over 0.1 eV. Whether the flat cluster of six is the lower gave the observed wetting in 50 of 59 pairs, and wrongly said 'wets' in 9 and 'does not wet' in 0, while guessing that metals alone are wetted gets 50. No nitride, silica or passivated face was among these. The search can miss a form's lowest cluster, and the slab, its mesh or a sheet's cell can be too small. A search of twice the effort from another seed, on 25 random pairs whose surface mostly stays intact, ended over 0.1 eV lower for 8 of 129 structures and as much higher for 1 (by at most 1.2 eV, or 11% of that one's binding against free atoms). It found 6 forms that the first hadn't, and missed 3. With a denser mesh (and a metal one layer thicker) or a wider sheet, the binding per atom of 12 clusters of four against free atoms moved by at most 0.09 eV (2%). Heaped less flat moved by at most 0.11 eV (10% of its mean size), but for one case whose new search missed the lowest heap, by 2.0 eV."], "members": [{"member": "3 atoms", "r²SCAN+rVV10": 1.45, "RPBE": 1.09}, {"member": "4 atoms", "r²SCAN+rVV10": 0.56, "RPBE": 0.32}, {"member": "5 atoms", "r²SCAN+rVV10": 0.0, "RPBE": -0.27}, {"member": "6 atoms", "r²SCAN+rVV10": -0.11, "RPBE": -0.24}], "agreement": {"margin": 0.05, "RPBE against r²SCAN+rVV10": {"on_each_member's_sign": {"agree": 3, "disagree": 0, "too_close_to_tell": 1}, "on_each_pair's_order": {"agree": 5, "disagree": 0, "too_close_to_tell": 1}, "mean_difference": -0.25, "mean_absolute_difference_as_percent_of_the_mean_size": 47.2, "mean_absolute_difference_in_changes_between_members_as_percent_of_their_mean_size": 13.7}}}]}